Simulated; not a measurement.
{"formula": "Mg3MnIr2", "space_group": "Fd-3m", "property": "orbital make-up of the electronic states", "method": {"name": "r²SCAN, with Löwdin's projections of the states", "program": "our DFT code", "known_error": "In our tests on 61 crystals, our DFT code and VASP agreed within 0.05 eV on a centre and 1 point on a share nine times in ten, but another choice of orbitals often changes a share by 10 to 60% of itself, and typically moves a centre by 0.1 eV, or by 0.3 for an early metal's d and 0.7 for a metal's p."}, "notes": ["Our DFT code projects the states on free atoms' orbitals, made orthogonal by Löwdin's method, and our own script averages over energy, so counts and shares are approximate.", "A shell's centre is the mean energy of the middle 80% of its filled states, over all its element's atoms, and its marks are the means around their 10% and 90% points. Its count includes its share of the bonds, so a formally empty shell has one too.", "Energies are from the Fermi level, and states are counted down to −12 eV. A shell may have gaps between its marks, so its centre is a mean and needn't be a level. Weight in a distant band can pull a mark far out, and the centre too.", "Densities of states are of both spins, and are converged to about 5%, except beside narrow peaks and in dips. Those at the Fermi level are averaged over about 0.1 eV, so beside a steep edge they take in its tail.", "These states are calculated without spin–orbit coupling, which would split Ir 5d.", "The remaining notes are on the crystal's structure and ground state.", "r²SCAN can give a metal moments that are too large, or that the real one lacks, and can choose the wrong order."], "caution": "Some of these results are doubtful; see the notes after them.", "structure": {"origin_choice": 2, "cell": {"a": 11.76}, "sites": [["Mg", "48f", 0.423, 0.125, 0.125], ["Mn", "16c", 0, 0, 0], ["Ir", "32e", 0.2092, 0.2092, 0.2092]], "relaxed_in": "r²SCAN", "starting_structure": "a guess, made by putting other elements into another crystal's structure, and relaxing or resizing it with learned potentials"}, "values": {"filled_shells": {"Mn 3d": {"electrons_per_atom": 5.7, "centre_eV": -2.92, "lower_mark_eV": -4.9, "upper_mark_eV": -1.0}, "Ir 5d": {"electrons_per_atom": 8.4, "centre_eV": -2.77, "lower_mark_eV": -4.9, "upper_mark_eV": -1.0}}, "states_at_the_fermi_level_per_eV_per_atom": 0.25, "mean_states_per_eV_per_atom_in_ranges_from_the_fermi_level": {"−1.5 to 0 eV": 0.71, "−0.3 to 0 eV": 0.28, "0 to 0.3 eV": 0.3, "0 to 1.5 eV": 0.41}, "shares_at_the_fermi_level_percent": {"Ir 5d": 32, "Mn 3d": 11, "the rest": 56}, "states_at_the_fermi_level_per_eV_per_atom_of_its_element": {"Mn 3d": 0.17, "Ir 5d": 0.24}}, "ground_state": {"method": "r²SCAN", "program": "our DFT code", "energy_above_hull_meV_per_atom": 0, "magnetic_order": "antiferromagnetic"}, "notes_on_the_results": {"notes": ["Within 1.5 eV of the Fermi level the density of states, per eV and atom and averaged over about 0.1 eV, is highest (1.35) at −1.40 eV. Within 1.5 eV of the Fermi level it is lowest (0.25) at the Fermi level.", "The rest of the states lies in shells that aren't named, such as most elements' outer s, or in no orbital, as between the atoms. At the Fermi level it is so large that the named shells are a poor description. Most metals' empty p shells aren't projected on, so their neighbours' counts and shares take in part of that weight."]}, "run_times": {"this_property": ["Our DFT code, r²SCAN single point with density of states (48 atoms, 75 k-points, 384-point k-mesh for the density of states, spin-polarised): 16 min on 16 vCPUs (Intel Xeon)."]}}